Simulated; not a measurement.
{"material": "Fm-3m SrF₂(110) on P4mm BaTiO₃(110)", "family": "junctions of semiconductors and insulators", "design": {"substrate": "BaTiO3", "film": "SrF2", "fit": 1}, "method": "One abrupt interface between two stoichiometric slabs in vacuum, at 0 K, with the film strained to the substrate. Indices are on the axes of each space group's standard setting. Each crystal was relaxed beforehand in r²SCAN+rVV10 in VASP. The learned potential PET-MAD ranked its faces and endings, and with D3 chose the arrangement, and but for magnetic metals and some other magnets set the film's thinning and inner displacements and each slab's far face, which DFT holds as they are. r²SCAN+rVV10 in our DFT code (PAW, 480 eV, dipole correction) relaxed up to 6 Å on each side of the interface, and the same atoms of each slab alone, for up to three pairs of endings. The values are those of the pair with the highest work of separation less the cost of its two cuts, which is the potential's less what the bare slabs gain in DFT. Band edges are those of the unstrained bulk crystals in HSE06, plus any spin–orbit shift from r²SCAN in VASP, lined up by the atoms' potentials in each slab's middle, and followed to the interface along any field there.", "check_against_measurements": {"summary": "The valence offsets were compared with published measurements on 103 pairs, whatever face was measured, and the conduction offsets on 40, many of them derived from measured gaps. They were 0.91 and 0.93 eV off (root mean square). Half of the valence offsets were within 0.38 eV, but 19 missed by over 1 eV, and the worst by 3.9 eV. Sorted afterwards, those with a face that is said to be made neutral by a partly filled plane, or with a warning of a field, did no better than predicting no change, and those with a gap of over 6 eV were about 1.2 eV off. The work and the dipole are unchecked. About a fifth of the library was added after this comparison: most of its magnets, ordered alloys and semimetals, every crystal of over 24 atoms, and those with Pr, Nd or a noble gas.", "properties": {"valence offset": {"bar": "missed, with a mean error in a change of 0.92 eV, against a bar of 0.35 and 1.76 for predicting no change", "least_change_taken_as_resolved": "0.95 eV"}, "conduction offset": {"bar": "missed, with a mean error in a change of 0.70 eV, against a bar of 0.35 and 1.42 for predicting no change", "least_change_taken_as_resolved": "0.95 eV"}}}, "known_limit": "Our DFT code often warns that a k-mesh, which is shifted off Γ, lacks the crystal's symmetry. For 107 bulk crystals with that warning, the HSE06 gaps were within 0.1 eV of VASP's. Its effect on the slabs is untested.", "warnings": ["Nothing tests how far the two crystals would react in time, or whether this interface could be grown. Other faces, endings or oxygen contents can give very different values."], "caution": "Some of these results are doubtful; see the notes after them.", "substrate": {"formula": "BaTiO3", "space_group": "P4mm", "lattice_lengths_A": [3.976, 3.976, 4.038], "face": "(110)", "cells_in_the_ending": 1, "outer_planes_before_relaxing": "O, BaTiO at 1.4 Å, O₂ at 2.8 Å (the cut goes through a plane of O₂, and leaves it partly filled, with O)", "on_the_relaxed_bare_face": "each element's outermost atom lies at a depth of 0.0 Å for O, 1.0 Å for Ba and 1.2 Å for Ti", "hse06_gap_eV": 3.28, "r2scan_rvv10_gap_without_spin_orbit_coupling_eV": 2.21, "spin_orbit_coupling_included": true, "bare_ionisation_energy_eV": 6.91, "bare_electron_affinity_eV": 3.62}, "film": {"formula": "SrF2", "space_group": "Fm-3m", "lattice_lengths_A": [5.774, 5.774, 5.774], "face": "(110)", "cells_in_the_ending": 1, "outer_planes_before_relaxing": "SrF₂, SrF₂ at 2.0 Å", "on_the_relaxed_bare_face": "each element's outermost atom lies at a depth of 0.0 Å for F and 0.1 Å for Sr", "note": "The lattice lengths are the unstrained crystal's, and the bare levels the strained film's.", "hse06_gap_eV": 9.07, "r2scan_rvv10_gap_without_spin_orbit_coupling_eV": 7.5, "spin_orbit_coupling_included": true, "bare_ionisation_energy_eV": 8.59, "bare_electron_affinity_eV": -0.48}, "fit": "1 cell of SrF₂(110) on 1 of BaTiO₃(110), with [1-10] along [001], in 22.7 Å² and 62 atoms; the film is strained by −1.1% and −2.6% in the plane and +1.6% along its normal", "values": {"valence_offset_eV": -3.11, "conduction_offset_eV": 2.68, "work_of_separation_J_per_m2": 0.91, "shortest_distance_across_A": 2.4, "interface_dipole_eV": -1.43, "alignment": "straddling (type I), with the lower conduction edge in BaTiO₃ and the higher valence edge in BaTiO₃"}, "standard_errors": {}, "definitions": {"valence_offset_eV": "The film's valence edge less the substrate's.", "conduction_offset_eV": "The film's conduction edge less the substrate's.", "work_of_separation_J_per_m2": "The energy to part the interface into two relaxed slabs, with the film still strained.", "shortest_distance_across_A": "The shortest distance between an atom of the substrate and one of the film.", "interface_dipole_eV": "How far joining raises the film's levels against the substrate's, from where a common vacuum level puts them."}, "search": ["the learned potential PET-MAD, with D3's dispersion, relaxed 32 placings, and has a work of separation of 1.01 J/m² for this one", "BaTiO₃ ends, before relaxing and in one cell of its face, in O, BaTiO at 1.4 Å, O₂ at 2.8 Å (the cut goes through a plane of O₂, and leaves it partly filled, with O)", "SrF₂ ends, before relaxing and in one cell of its face, in SrF₂, SrF₂ at 2.0 Å"], "other_endings": [], "bonding": "shortest distance across 2.40 Å (Sr–O, the film's atom first); contacts within 1.17 times their covalent radii and 0.7 Å of both atoms' shortest: Sr–O 4.4 per nm² at 2.40 Å, F–Ba 8.8 per nm² at 2.93–2.96 Å", "structure": {"cell_A": [[4.038, 0.0, 0.0], [0.0, 5.623, 0.0], [0.0, 0.0, 51.2]], "symbols": "O Ba Ti O O O Ba Ti O O O Ba Ti O O O Ba Ti O O O Ba Ti O O O Ba Ti O O O Ba Ti O O Sr F F Sr F F Sr F F Sr F F Sr F F Sr F F Sr F F Sr F F Sr F F", "substrate_atoms": 35, "positions_from_the_learned_potential_A": [[1.97, 1.4, 6.63], [4.04, 5.62, 7.65], [2.06, 2.59, 7.89], [3.96, 2.93, 7.81], [1.96, 4.35, 9.14], [1.98, 1.46, 9.3], [0.02, 2.79, 10.65], [2.1, 5.54, 10.61], [3.95, 5.61, 10.6], [1.97, 1.41, 12.03], [1.97, 4.22, 12.03], [0.01, 0.0, 13.44], [2.09, 2.81, 13.44], [3.95, 2.81, 13.44], [1.97, 4.22, 14.84], [1.97, 1.41, 14.84], [0.01, 2.81, 16.25], [2.09, 0.0, 16.25], [3.95, 0.0, 16.25], [1.97, 1.41, 17.65], [1.97, 4.22, 17.65], [0.01, 0.0, 19.06], [2.09, 2.81, 19.06], [3.95, 2.81, 19.06], [1.97, 4.24, 20.52], [1.97, 1.45, 20.41], [0.02, 2.81, 21.8], [2.12, 5.57, 21.94], [3.93, 0.02, 21.87], [1.99, 1.54, 23.13], [1.93, 4.45, 23.45], [4.01, 0.08, 25.38], [2.1, 2.72, 24.45], [3.94, 2.98, 24.6], [1.95, 1.63, 25.88], [1.96, 2.59, 44.44], [3.98, 1.24, 44.57], [3.98, 3.94, 44.56], [3.97, 5.41, 42.56], [1.96, 3.99, 42.48], [1.96, 1.2, 42.48], [1.96, 2.59, 40.41], [3.98, 1.17, 40.44], [3.98, 4.02, 40.44], [3.98, 5.41, 38.36], [1.96, 3.99, 38.36], [1.96, 1.2, 38.36], [1.96, 2.59, 36.28], [3.98, 1.17, 36.28], [3.98, 4.01, 36.28], [3.98, 5.41, 34.21], [1.96, 3.99, 34.21], [1.96, 1.2, 34.21], [1.96, 2.59, 32.16], [3.98, 1.17, 32.12], [3.98, 4.02, 32.11], [3.97, 5.41, 30.02], [1.96, 4.0, 30.05], [1.95, 1.2, 30.09], [1.96, 2.57, 28.09], [3.98, 1.19, 28.02], [3.97, 4.07, 27.74]], "relaxed_positions_A": [[1.97, 1.4, 6.63], [4.04, 5.62, 7.65], [2.06, 2.59, 7.89], [3.96, 2.93, 7.81], [1.96, 4.35, 9.14], [1.98, 1.46, 9.3], [0.02, 2.79, 10.65], [2.1, 5.54, 10.61], [3.95, 5.61, 10.6], [1.97, 1.41, 12.03], [1.97, 4.22, 12.03], [0.01, 0.0, 13.44], [2.09, 2.81, 13.44], [3.95, 2.81, 13.44], [1.97, 4.22, 14.84], [1.97, 1.41, 14.84], [0.01, 2.81, 16.25], [2.09, 0.0, 16.25], [3.95, 0.0, 16.25], [1.97, 1.41, 17.65], [1.97, 4.22, 17.65], [0.01, 0.0, 19.06], [2.09, 2.81, 19.06], [3.95, 2.81, 19.06], [1.98, 4.24, 20.52], [1.97, 1.44, 20.43], [0.02, 2.83, 21.81], [2.12, 5.59, 21.92], [3.93, 0.02, 21.88], [1.99, 1.55, 23.13], [1.93, 4.46, 23.46], [4.01, 0.09, 25.31], [2.09, 2.73, 24.45], [3.94, 2.98, 24.6], [1.94, 1.62, 25.87], [1.95, 2.58, 44.41], [3.97, 1.23, 44.55], [3.97, 3.93, 44.54], [3.97, 5.4, 42.54], [1.95, 3.98, 42.46], [1.95, 1.19, 42.46], [1.95, 2.58, 40.39], [3.97, 1.16, 40.42], [3.97, 4.01, 40.42], [3.97, 5.4, 38.33], [1.95, 3.98, 38.33], [1.95, 1.19, 38.33], [1.95, 2.58, 36.26], [3.97, 1.16, 36.26], [3.97, 4.0, 36.26], [3.97, 5.4, 34.18], [1.95, 3.98, 34.18], [1.95, 1.19, 34.18], [1.95, 2.58, 32.13], [3.97, 1.16, 32.11], [3.97, 4.0, 32.1], [3.97, 5.4, 30.0], [1.95, 3.99, 30.05], [1.95, 1.18, 30.09], [1.95, 2.57, 28.07], [3.97, 1.21, 28.04], [3.97, 4.08, 27.74]], "largest_force_eV_per_A": 0.023}, "notes_on_the_results": {"warnings": ["BaTiO₃'s bare levels, and so the dipole, are those of its partly filled plane, and may be far from a real surface's. So may the line-up, where the crystals hardly bond."]}, "run_times": ["structure search with the learned potential PET-MAD and D3 (62 atoms): 96 s on 16 vCPUs (AMD EPYC).", "r²SCAN+rVV10 potentials and edges of a bulk crystal in our DFT code, 2 runs (3 to 5 atoms): 7 to 8 s each on 16 vCPUs (Intel Xeon).", "HSE06 band edges of a bulk crystal in our DFT code, 2 runs (3 to 5 atoms): 9 to 14 s each on 16 vCPUs (Intel Xeon).", "r²SCAN+rVV10 relaxation of a slab in our DFT code, 3 runs (27 to 62 atoms): 26 to 117 s each on 16 vCPUs (AMD EPYC).", "r²SCAN+rVV10 single point of a slab in our DFT code, 3 runs (27 to 62 atoms): 11 to 46 s each on 16 vCPUs (AMD EPYC)."]}